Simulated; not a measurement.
{"material": "P6₃/mmc Al₅C₃N(0001) on P6₃/mmc MoS₂(0001)", "family": "junctions of semiconductors and insulators", "design": {"substrate": "MoS2", "film": "Al5C3N", "fit": 1}, "method": "One abrupt interface between two stoichiometric slabs in vacuum, at 0 K, with the film strained to the substrate. Indices are on the axes of each space group's standard setting. Each crystal was relaxed beforehand in r²SCAN+rVV10 in VASP. The learned potential PET-MAD ranked its faces and endings, and with D3 chose the arrangement, and but for magnetic metals and some other magnets set the film's thinning and inner displacements and each slab's far face, which DFT holds as they are. r²SCAN+rVV10 in our DFT code (PAW, 480 eV, dipole correction) relaxed up to 6 Å on each side of the interface, and the same atoms of each slab alone, for up to three pairs of endings. The values are those of the pair with the highest work of separation less the cost of its two cuts, which is the potential's less what the bare slabs gain in DFT. Band edges are those of the unstrained bulk crystals in HSE06, plus any spin–orbit shift from r²SCAN in VASP, lined up by the atoms' potentials in each slab's middle, and followed to the interface along any field there.", "check_against_measurements": {"summary": "The valence offsets were compared with published measurements on 103 pairs, whatever face was measured, and the conduction offsets on 40, many of them derived from measured gaps. They were 0.91 and 0.93 eV off (root mean square). Half of the valence offsets were within 0.38 eV, but 19 missed by over 1 eV, and the worst by 3.9 eV. Sorted afterwards, those with a face that is said to be made neutral by a partly filled plane, or with a warning of a field, did no better than predicting no change, and those with a gap of over 6 eV were about 1.2 eV off. The work and the dipole are unchecked. About a fifth of the library was added after this comparison: most of its magnets, ordered alloys and semimetals, every crystal of over 24 atoms, and those with Pr, Nd or a noble gas.", "properties": {"valence offset": {"bar": "missed, with a mean error in a change of 0.92 eV, against a bar of 0.35 and 1.76 for predicting no change", "least_change_taken_as_resolved": "0.95 eV"}, "conduction offset": {"bar": "missed, with a mean error in a change of 0.70 eV, against a bar of 0.35 and 1.42 for predicting no change", "least_change_taken_as_resolved": "0.95 eV"}}}, "warnings": ["Nothing tests how far the two crystals would react in time, or whether this interface could be grown. Other faces, endings or oxygen contents can give very different values."], "caution": "Some of these results are doubtful; see the notes after them.", "substrate": {"formula": "MoS2", "space_group": "P6_3/mmc", "lattice_lengths_A": [3.175, 3.175, 12.402], "face": "(0001)", "cells_in_the_ending": 1, "outer_planes_before_relaxing": "S, Mo at 1.6 Å", "on_the_relaxed_bare_face": "each element's outermost atom lies at a depth of 0.0 Å for S and 1.6 Å for Mo", "hse06_gap_eV": 1.45, "r2scan_rvv10_gap_without_spin_orbit_coupling_eV": 1.01, "spin_orbit_coupling_included": true, "bare_ionisation_energy_eV": 5.73, "bare_electron_affinity_eV": 4.29}, "film": {"formula": "Al5C3N", "space_group": "P6_3/mmc", "lattice_lengths_A": [3.322, 3.322, 20.757], "face": "(0001)", "cells_in_the_ending": 1, "outer_planes_before_relaxing": "AlC, Al at 2.2 Å", "on_the_relaxed_bare_face": "each element's outermost atom lies at a depth of 0.0 Å for Al, 0.3 Å for C and 8.5 Å for N", "note": "The lattice lengths are the unstrained crystal's, and the bare levels the strained film's.", "hse06_gap_eV": 2.3, "r2scan_rvv10_gap_without_spin_orbit_coupling_eV": 1.8, "spin_orbit_coupling_included": false, "bare_ionisation_energy_eV": 4.19, "bare_electron_affinity_eV": 1.89}, "fit": "1 cell of Al₅C₃N(0001) on 1 of MoS₂(0001), with [2-1-10] along [11-20], in 8.7 Å² and 30 atoms; the film is strained by −4.4% and −4.4% in the plane and +1.9% along its normal", "values": {"valence_offset_eV": 0.54, "conduction_offset_eV": 1.39, "work_of_separation_J_per_m2": 0.77, "shortest_distance_across_A": 2.6, "interface_dipole_eV": -1.01, "alignment": "staggered (type II), with the lower conduction edge in MoS₂ and the higher valence edge in Al₅C₃N"}, "standard_errors": {}, "definitions": {"valence_offset_eV": "The film's valence edge less the substrate's.", "conduction_offset_eV": "The film's conduction edge less the substrate's.", "work_of_separation_J_per_m2": "The energy to part the interface into two relaxed slabs, with the film still strained.", "shortest_distance_across_A": "The shortest distance between an atom of the substrate and one of the film.", "interface_dipole_eV": "How far joining raises the film's levels against the substrate's, from where a common vacuum level puts them."}, "search": ["the learned potential PET-MAD, with D3's dispersion, relaxed 32 placings of 2 pairs of endings, and has a work of separation of 0.91 J/m² for this one", "MoS₂ ends, before relaxing and in one cell of its face, in S, Mo at 1.6 Å", "Al₅C₃N ends, before relaxing and in one cell of its face, in AlC, Al at 2.2 Å"], "other_endings": ["in the same DFT with Al₅C₃N ending in AlN, AlC at 2.1 Å, which ranks 0.27 J/m² behind: valence offset +0.75 eV, conduction offset +1.60 eV, dipole −0.30 eV and work of separation 0.51 J/m², with a bare ionisation energy of 4.69 eV for Al₅C₃N and Al–S nearest across (its joined cell's furthest atom, of S, moved 0.09 Å; less sure, for a field in a slab and next to no gap in the joined cell)"], "bonding": "shortest distance across 2.60 Å (Al–S, the film's atom first); contacts within 1.17 times their covalent radii and 0.7 Å of both atoms' shortest: Al–S 11.5 per nm² at 2.60 Å", "structure": {"cell_A": [[3.175, 0.0, 0.0], [-1.587, 2.749, 0.0], [0.0, 0.0, 57.6]], "symbols": "S Mo S S Mo S S Mo S S Mo S Al N Al C Al C Al C Al Al N Al C Al C Al C Al", "substrate_atoms": 12, "positions_from_the_learned_potential_A": [[1.59, 0.92, 7.09], [-0.0, 1.83, 8.65], [1.59, 0.92, 10.2], [-0.0, 1.83, 13.25], [1.59, 0.92, 14.81], [-0.0, 1.83, 16.36], [1.59, 0.92, 19.45], [-0.0, 1.83, 21.01], [1.59, 0.92, 22.56], [0.01, 1.83, 25.52], [1.6, 0.91, 27.08], [0.01, 1.83, 28.62], [0.0, 0.0, 50.37], [0.0, 1.83, 50.51], [0.0, 1.83, 48.43], [0.0, 0.0, 48.08], [0.0, 0.0, 46.17], [0.0, 1.84, 45.17], [1.59, 0.92, 44.16], [1.59, 0.92, 42.25], [0.0, 1.84, 41.93], [1.59, 0.92, 39.88], [-0.0, 1.83, 39.88], [-0.0, 1.84, 37.83], [1.59, 0.92, 37.51], [1.58, 0.91, 35.59], [-0.01, 1.83, 34.62], [1.58, 2.74, 33.57], [1.58, 2.74, 31.67], [-0.01, 1.83, 31.29]], "relaxed_positions_A": [[1.59, 0.92, 7.09], [-0.0, 1.83, 8.65], [1.59, 0.92, 10.2], [0.0, 1.83, 13.25], [1.59, 0.92, 14.81], [0.0, 1.83, 16.36], [1.59, 0.92, 19.45], [0.0, 1.83, 21.01], [1.59, 0.92, 22.56], [-0.0, 1.83, 25.59], [1.59, 0.92, 27.14], [-0.0, 1.83, 28.68], [0.01, -0.01, 50.4], [0.01, 1.82, 50.54], [0.0, 1.82, 48.46], [0.0, -0.01, 48.11], [0.0, -0.01, 46.2], [0.0, 1.83, 45.2], [1.59, 0.91, 44.19], [1.59, 0.91, 42.28], [0.0, 1.83, 41.96], [1.59, 0.91, 39.91], [0.0, 1.83, 39.91], [0.0, 1.83, 37.86], [1.59, 0.91, 37.54], [1.59, 0.91, 35.62], [0.0, 1.83, 34.62], [1.59, 2.74, 33.61], [1.59, 2.74, 31.68], [-0.01, 1.83, 31.28]], "largest_force_eV_per_A": 0.011}, "notes_on_the_results": {"warnings": ["In the slab of Al₅C₃N, the elements' potentials have shifted from the bulk's by amounts that differ by 0.67 eV, and their mean places its edges.", "The joined cell has next to no gap in r²SCAN, so the offsets depend on how the states there are filled."]}, "run_times": ["structure search with the learned potential PET-MAD and D3 (30 atoms): 62 s on 16 vCPUs (AMD EPYC).", "r²SCAN+rVV10 potentials and edges of a bulk crystal in our DFT code, 2 runs (6 to 18 atoms): 5 to 10 s each on 16 vCPUs (AMD EPYC, Intel Xeon).", "HSE06 band edges of a bulk crystal in our DFT code, 2 runs (6 to 18 atoms): 6 to 8 s each on 16 vCPUs (AMD EPYC).", "r²SCAN+rVV10 relaxation of a slab in our DFT code, 5 runs (12 to 30 atoms): 20 to 75 s each on 16 vCPUs (AMD EPYC).", "r²SCAN+rVV10 single point of a slab in our DFT code, 5 runs (12 to 30 atoms): 9 to 34 s each on 16 vCPUs (AMD EPYC)."]}